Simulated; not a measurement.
{"reaction": "SiH3N(CH3)2 + Si(CH3)3(N(CH3)2) → SiH2(N(CH3)2)2 + SiH(CH3)3", "what": "Exchange of ligands in the gas: H on Si changes places with N(CH3)2 on the Si of Si(CH3)3(N(CH3)2).", "about": "One reaction of two uncharged molecules in the gas. The first is a precursor for atomic layer or chemical vapour deposition, a fragment of one or the product of its earlier exchanges, and the other a co-reactant, etchant, by-product or radical that it may meet. Such reactions run where doses overlap, and are only analogues of those on a surface. The reaction was listed by rule, so the same pair may react faster in another way, and its molecules may never have been made. Each is taken as a monomer, though some, such as BH3 and many of Al's, dimerise. Formulas show which atoms are joined, and no multiple bonds.", "method": {"program": "PySCF 2.15.1, in Gaussian basis sets with density fitting. Elements beyond Kr have scalar-relativistic core potentials, and lighter ones no relativity.", "search": "The learned potential OrbMol-v2 searched each molecule's shapes, conformers and spins. It sought the path from random guesses with the bonds half made, and by drawing the free molecules together, and followed each saddle down on both sides. Isomers of one complex are taken to interconvert freely.", "structures": "The lowest few forms of each molecule and the lowest path's saddles were relaxed in ωB97X-D3(BJ), in def2-TZVP with def2-SVP on C and H. So were that path's intermediates, and the reactants' complex and the deepest one where the potential binds them by over 34 kJ/mol, in one whole spin. That functional also gave the harmonic vibrations (by finite differences), the dipoles, the Mayer bond orders and the Hirshfeld charges, whose free atoms are spherical, spin-restricted Hartree–Fock ones.", "energies": "Single points on those structures in def2-TZVPD, with no counterpoise correction. ωB97M-V is the main method, and each molecule has the spin that is lowest in it. Open shells are unrestricted, and so is a singlet saddle, pair's complex or molecule with a partly filled d shell, where ωB97X-D3(BJ) finds that lower. Those states were tested for stability only in that functional, from which the others start. The d⁰ molecules of Cr, Ru and Os were tested too, unless a doubt says otherwise, but are taken as open shells only where all four functionals prefer that by 8 kJ/mol or more, since exact exchange favours it. Other singlet molecules are restricted and untested. r²SCAN has no exact exchange, and usually puts barriers too low. Spin–orbit coupling is left out, but for the levels of free O, OH and halogen atoms, which are from separate first-order PBE0 runs in our DFT code.", "CCSD(T)": "On restricted Hartree–Fock orbitals with a frozen core, in def2-TZVPP, plus MP2's change on going to def2-QZVPP. It isn't extrapolated to a complete basis. Transition metals' outer s and p shells, and the d shells of Ga to Br and In to I, are correlated in these valence bases with no counterpoise correction, which overbinds their saddles and complexes (by up to 26 kJ/mol, or 39%, in a few tests in MP2).", "thermal_terms": "Ideal gases at 1 bar, of rigid rotors with unscaled harmonic vibrations, each in one conformer. The entropy of modes under about 100 cm⁻¹ is damped by Grimme's formula. All the methods share these terms.", "rates": "Transition-state theory from the free reactants over each saddle, with Eckart's tunnelling. That is in series with their meeting, as hard spheres 5 Å across, and with the products' parting, by detailed balance with such a meeting (or for a single product, with its falling apart at kT/h). They're forward rates, in the limit of high pressure, with any complex in a steady state. An error of 10 kJ/mol changes one eightfold at 300 °C. The shared entropies' error can be tenfold too, and isn't in the spread."}, "known_errors": ["Against measurements on small molecules, ωB97M-V missed three of our five marks. Its reaction enthalpies are off by 7 kJ/mol on average (8%) in 27 cases with no transition metal, which passed, and by 20 (24%) in 14 with one, which missed. Its 16 rates of abstraction are off threefold on average, which passed. Its 12 other rates are off twentyfold, and their changes between like cases by 106%, which missed. The worst are its only two of transition metals: Ti(NMe2)4 with NH3 is ten million times too slow, for no known reason, and Fe(CO)4 with H2, which changes spin, 20,000 times too fast. Its 20 activation energies are off by 7 kJ/mol (42%), which missed. In that order CCSD(T), which lacks that Ti case, is off by 6%, 16%, elevenfold, eightfold and 21%. Four more cases have no calculated rate. Nearly all the rates are of silanes and germanes, and none is of Mo, W, Ru, Rh or Ir, nor of an exchange between centres, a silylation, an addition to an oxo or a transfer of O.", "In 47 random cases with a rate, most of them small, a separate search from other random starts gave one over ten times higher in 1 (2%), by 300,000 times, and over ten times lower in 2.", "DFT refines only the potential's lowest saddle for a stage, unless that fails. "], "molecules": {"SiH3N(CH3)2": {"spin": "singlet", "reacting_bonds": ["Si–H 1.49 Å, order 0.95"], "charges_e": ["Si +0.34"], "dipole_D": 1.06, "symmetry_number": 1}, "Si(CH3)3(N(CH3)2)": {"spin": "singlet", "reacting_bonds": ["Si–N 1.74 Å, order 1.07"], "charges_e": ["Si +0.41"], "dipole_D": 0.31, "symmetry_number": 1}, "SiH2(N(CH3)2)2": {"spin": "singlet", "reacting_bonds": ["Si–N 1.71 Å, order 1.12"], "charges_e": ["Si +0.38"], "dipole_D": 0.93, "symmetry_number": 2}, "SiH(CH3)3": {"spin": "singlet", "reacting_bonds": ["Si–H 1.49 Å, order 0.94"], "charges_e": ["Si +0.36"], "dipole_D": 0.64, "symmetry_number": 3}}, "reaction_enthalpy_at_298_K_kJ_mol": {"ωB97M-V": -12.6, "PW6B95-D3(BJ)": -15.7, "PBE0-D3(BJ)": -14.8, "r²SCAN-D4": -14.3, "CCSD(T)": -12.8, "range": "3.1 kJ/mol, 22% of their mean size", "signs": "agree"}, "of_which_zero_point_kJ_mol": 2.4, "reaction_entropy_at_298_K_J_mol_K": -13.8, "ωB97M-V_reaction_free_energy_at_1_bar_kJ_mol": {"100 °C": -7.3, "200 °C": -5.5, "300 °C": -3.6, "400 °C": -1.7}, "paths": [{"whole_spin": "singlet", "tries": 176, "path": "The lowest found. A lower one may exist.", "stages": [{"saddle_between": "the reactants' complex and the products' complex, by descents in DFT", "imaginary_mode_cm-1": "153i", "enthalpy_over_the_free_reactants_at_298_K_kJ_mol": {"ωB97M-V": 100.5, "PW6B95-D3(BJ)": 95.2, "PBE0-D3(BJ)": 93.6, "r²SCAN-D4": 97.7, "range": "6.9 kJ/mol, 7% of their mean size", "signs": "agree"}, "of_which_zero_point_kJ_mol": 11.6, "entropy_at_298_K_J_mol_K": -223.6, "parting": ["Si–H 1.89 Å, order 0.30", "Si–N 2.04 Å, order 0.56"], "forming": ["Si–N 1.84 Å, order 0.74", "Si–H 1.64 Å, order 0.60"], "other_bonds_between_the_two": ["Si–Si 2.88 Å, order 0.16"], "charge_on_the_first_reactants_atoms_e": -0.05, "structure_Å": "C 0.00 0.00 0.00; H 0.29 0.95 0.51; H 0.64 -0.11 -0.89; H 0.24 -0.83 0.69; N -1.40 -0.03 -0.38; C -2.30 -0.04 0.75; H -3.34 -0.13 0.40; H -2.10 -0.90 1.41; H -2.23 0.87 1.37; Si -1.93 0.23 -2.01; H -0.81 -0.40 -2.76; H -2.48 0.59 -3.79; H -3.30 -0.30 -1.93; C -0.60 2.47 -2.76; H 0.19 2.23 -2.03; H -0.58 3.55 -2.95; H -0.38 1.93 -3.69; N -1.92 2.06 -2.25; C -2.26 2.82 -1.04; H -2.24 3.90 -1.25; H -3.26 2.55 -0.69; H -1.54 2.61 -0.24; Si -3.17 2.06 -3.86; C -4.88 1.55 -3.27; H -5.10 0.50 -3.52; H -5.00 1.67 -2.18; H -5.63 2.19 -3.75; C -3.27 3.98 -3.80; H -2.33 4.49 -4.06; H -3.61 4.38 -2.83; H -4.01 4.29 -4.55; C -2.96 1.90 -5.75; H -3.23 0.88 -6.08; H -1.90 2.05 -6.02; H -3.55 2.64 -6.31"}]}], "rates": {"°C": [100, 200, 300, 400], "log10_rate_constant_cm3_per_molecule_and_s": {"ωB97M-V": [-32.2, -29.0, -26.9, -25.5], "PW6B95-D3(BJ)": [-31.4, -28.4, -26.5, -25.0], "PBE0-D3(BJ)": [-31.2, -28.3, -26.3, -24.9], "r²SCAN-D4": [-31.8, -28.7, -26.7, -25.2], "range": [1.0, 0.7, 0.6, 0.6]}, "ωB97M-V_log10_chance_per_collision": [-22.7, -19.6, -17.6, -16.1], "ωB97M-V_limited_at_300_°C_by": "a saddle", "ωB97M-V_tunnelling_factor_at_the_highest_saddle": [1.0, 1.0, 1.0, 1.0]}, "doubts": ["Some of these results are doubtful; see the notes after them."], "notes_on_the_results": {"doubts": ["On the potential the singlet saddle's descent towards the reactants stops in a strained form, about 76 kJ/mol over them. The way between the two wasn't sought, so the barrier may be higher."]}, "run_times": ["search over shapes, conformers and spins, with the learned potential OrbMol-v2, 4 runs (13 to 22 atoms): 17 to 109 s each on 4 vCPUs (AMD EPYC, Intel Xeon).", "ωB97X-D3(BJ) relaxations and vibrations, and single points in four functionals, in PySCF, 2 runs (13 to 14 atoms): 213 to 245 s each on 4 vCPUs (AMD EPYC).", "ωB97X-D3(BJ) relaxations and vibrations, and single points in four functionals, in PySCF, 2 runs (21 to 22 atoms): 660 to 731 s each on 8 vCPUs (AMD EPYC).", "search for a reaction's path, with the learned potential OrbMol-v2, 2 runs (35 atoms): 2,136 to 2,232 s each on 16 vCPUs (AMD EPYC).", "ωB97X-D3(BJ) saddle search and vibrations, and single points in four functionals, in PySCF (35 atoms): 13,480 s on 16 vCPUs (AMD EPYC).", "CCSD(T) in a triple-zeta basis, and MP2 in that and a quadruple-zeta one, in PySCF, 2 runs (13 to 14 atoms): 349 to 525 s each on 8 vCPUs (AMD EPYC, Intel Xeon).", "CCSD(T) in a triple-zeta basis, and MP2 in that and a quadruple-zeta one, in PySCF, 2 runs (21 to 22 atoms): 2,059 to 2,165 s each on 32 vCPUs (AMD EPYC)."]}